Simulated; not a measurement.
{"series": "Wet etching by F⁻, with 3 further water molecules: Ge–H, with F or GeH₃ on the centre", "what_changes": "the number of GeH₃ groups on the centre", "about": "These values are gathered from the members' own records, and the series may have further members that aren't given here. A pair of members is compared in the methods that have both. The methods disagree on it if two put it in opposite orders, each by more than any stated margin, and it's otherwise too close to tell if one is within that margin. Signs are counted likewise. A percentage is null where the mean size is within the margin. Agreement between methods doesn't show that they're right.", "quantities": [{"quantity": "the free-energy barrier at 25 °C, in kJ/mol, as the largest rise from the separate reactants, their complex or an intermediate", "methods_and_checks": ["Each cluster is a free molecule, whose name gives the bond that breaks after a dash, or as atoms 1 and 2 of its SMILES, and one step's rate isn't a film's etch rate. The functionals' values are def2-TZVPD single points by PySCF 2.15.1, in SMD water unless another continuum is named, on B3LYP-D4's structures, which a learned potential proposed, and with B3LYP-D4's vibrations. Any CCSD(T) is Psi4 1.11's DLPNO, with MP2's correction to the basis limit and ωB97M-V's solvation. The separate reactants are the cluster alone, and the etchant with its waters, each at 1 mol/L but for water, which is pure. Every method's barrier is along the path whose top is the lowest found by ωB97M-V, though it may start from a minimum beside that path, and every method's highest free energy is on that same path, which needn't be the lowest by the other methods. These calculations missed their check against measurements. ωB97M-V's barriers are 13 kJ/mol (17%) off on average for molecules in water, and order 49 of 53 clearly different pairs rightly, but its differences are about as far off as the measured ones are large. Against films' etch rates it's 27 kJ/mol (30%) off for Si, Ge and their compounds, and 44 (54%) too low for metals' oxides. It orders only 24 of 35 clear pairs of films rightly, and wrongly makes nitride faster than silica in dilute HF, and Ge slower than Si in H₂O₂."], "members": [{"member": "GeF₃–H", "note": "Associative.", "ωB97M-V": 98.0, "PBE0-D3(BJ)": 91.8, "r²SCAN-D4": 80.8, "LC-ωPBE-D3(BJ)": 96.3, "CCSD(T)": 114.6, "ωB97M-V in C-PCM": 98.7}, {"member": "Ge(GeH₃)F₂–H", "note": "Associative.", "ωB97M-V": 142.5, "PBE0-D3(BJ)": 134.6, "r²SCAN-D4": 108.0, "LC-ωPBE-D3(BJ)": 148.5, "ωB97M-V in C-PCM": 128.7}, {"member": "Ge(GeH₃)₂F–H", "note": "Associative. Its record lists a doubt.", "ωB97M-V": 159.4, "PBE0-D3(BJ)": 150.8, "r²SCAN-D4": 135.0, "LC-ωPBE-D3(BJ)": 167.6, "ωB97M-V in C-PCM": 156.5}, {"member": "Ge(GeH₃)₃–H", "note": "Direct.", "ωB97M-V": 178.2, "PBE0-D3(BJ)": 169.3, "r²SCAN-D4": 157.9, "LC-ωPBE-D3(BJ)": 183.6, "ωB97M-V in C-PCM": 177.0}], "agreement": {"margin": 4.0, "all methods": {"on_each_member's_sign": {"agree": 4, "disagree": 0}, "on_each_pair's_order": {"agree": 6, "disagree": 0}}, "PBE0-D3(BJ) against ωB97M-V": {"on_each_member's_sign": {"agree": 4, "disagree": 0}, "on_each_pair's_order": {"agree": 6, "disagree": 0}, "mean_difference": -7.9, "mean_absolute_difference_as_percent_of_the_mean_size": 5.5, "mean_absolute_difference_in_changes_between_members_as_percent_of_their_mean_size": 3.4}, "r²SCAN-D4 against ωB97M-V": {"on_each_member's_sign": {"agree": 4, "disagree": 0}, "on_each_pair's_order": {"agree": 6, "disagree": 0}, "mean_difference": -24.1, "mean_absolute_difference_as_percent_of_the_mean_size": 16.7, "mean_absolute_difference_in_changes_between_members_as_percent_of_their_mean_size": 21.7}, "LC-ωPBE-D3(BJ) against ωB97M-V": {"on_each_member's_sign": {"agree": 4, "disagree": 0}, "on_each_pair's_order": {"agree": 6, "disagree": 0}, "mean_difference": 4.47, "mean_absolute_difference_as_percent_of_the_mean_size": 3.7, "mean_absolute_difference_in_changes_between_members_as_percent_of_their_mean_size": 11.8}, "ωB97M-V in C-PCM against ωB97M-V": {"on_each_member's_sign": {"agree": 4, "disagree": 0}, "on_each_pair's_order": {"agree": 6, "disagree": 0}, "mean_difference": -4.3, "mean_absolute_difference_as_percent_of_the_mean_size": 3.2, "mean_absolute_difference_in_changes_between_members_as_percent_of_their_mean_size": 17.6}}}, {"quantity": "the path's highest free energy above the separate reactants at 25 °C, in kJ/mol", "methods_and_checks": ["Each cluster is a free molecule, whose name gives the bond that breaks after a dash, or as atoms 1 and 2 of its SMILES, and one step's rate isn't a film's etch rate. The functionals' values are def2-TZVPD single points by PySCF 2.15.1, in SMD water unless another continuum is named, on B3LYP-D4's structures, which a learned potential proposed, and with B3LYP-D4's vibrations. Any CCSD(T) is Psi4 1.11's DLPNO, with MP2's correction to the basis limit and ωB97M-V's solvation. The separate reactants are the cluster alone, and the etchant with its waters, each at 1 mol/L but for water, which is pure. Every method's barrier is along the path whose top is the lowest found by ωB97M-V, though it may start from a minimum beside that path, and every method's highest free energy is on that same path, which needn't be the lowest by the other methods. These calculations missed their check against measurements. ωB97M-V's barriers are 13 kJ/mol (17%) off on average for molecules in water, and order 49 of 53 clearly different pairs rightly, but its differences are about as far off as the measured ones are large. Against films' etch rates it's 27 kJ/mol (30%) off for Si, Ge and their compounds, and 44 (54%) too low for metals' oxides. It orders only 24 of 35 clear pairs of films rightly, and wrongly makes nitride faster than silica in dilute HF, and Ge slower than Si in H₂O₂."], "members": [{"member": "GeF₃–H", "ωB97M-V": 70.8, "PBE0-D3(BJ)": 69.5, "LC-ωPBE-D3(BJ)": 78.2, "CCSD(T)": 98.0, "ωB97M-V in C-PCM": 57.1}, {"member": "Ge(GeH₃)F₂–H", "ωB97M-V": 142.5, "PBE0-D3(BJ)": 134.6, "r²SCAN-D4": 108.0, "LC-ωPBE-D3(BJ)": 148.5, "ωB97M-V in C-PCM": 128.7}, {"member": "Ge(GeH₃)₂F–H", "ωB97M-V": 159.4, "PBE0-D3(BJ)": 150.8, "r²SCAN-D4": 135.0, "LC-ωPBE-D3(BJ)": 167.6, "ωB97M-V in C-PCM": 156.5}, {"member": "Ge(GeH₃)₃–H", "ωB97M-V": 178.2, "PBE0-D3(BJ)": 169.3, "r²SCAN-D4": 157.9, "LC-ωPBE-D3(BJ)": 183.6, "ωB97M-V in C-PCM": 177.0}]}]}